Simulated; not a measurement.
{"formula": "Na3LuAt6", "space_group": "C2", "property": "relaxed structure and formation energy", "method": {"name": "r²SCAN+rVV10", "program": "our DFT code", "known_error": "On compounds with a large volume per atom in our tests, it missed measured formation enthalpies by 0.06 eV per atom and volumes by 1.7% on average."}, "notes": ["A learned potential took the relaxation's first steps, and DFT finished it. No distortion of lower symmetry was looked for, except any that an order of spins or orbitals brings, so the crystal may be unstable against one.", "The values with spin–orbit coupling rest on a further run, with no atom moved. All the others leave it out. In our tests on six compounds, our DFT code and VASP differed by 0.01 eV per atom on average in the coupling's effect on the formation energy.", "The hull is built from a list of measured and predicted phases of these elements, in the same method. Most of those were relaxed by a learned potential and then loosely by DFT, which in a few left the potential's cell as it was.", "A label such as Na1 counts that element's sites, in the structure's order.", "Our list of phases has no other structure of this formula, so none was compared.", "Nearly all the compounds of At from which the hull is built are copies of like elements' compounds, so a missing competing phase is likelier than usual.", "Spin–orbit coupling, left out unless a result names it, is strong in At. In our r²SCAN tests it raised four astatides' formation energies by 0.2 eV per At atom, lowered KAtF₄'s by as much, and narrowed the astatides' gaps by up to 0.9 eV.", "Astatine has no stable isotope, so this crystal is radioactive.", "The gap in r²SCAN+rVV10 is typically 20 to 30% too narrow, by our tests.", "With spin–orbit coupling a gap in r²SCAN+rVV10 is usually too narrow, so it needn't be nearer the real one than the gap without."], "structure": {"cell": {"a": 7.903, "b": 13.641, "c": 7.852, "beta": 110.19}, "sites": [["Na", "2a", 0, 0, 0], ["Na", "2a", 0, 0.3388, 0], ["Na", "2b", 0, 0.8403, 0.5], ["Lu", "2a", 0, 0.6707, 0], ["At", "4c", 0.2348, 0.6684, 0.7578], ["At", "4c", 0.2419, 0.5136, 0.2506], ["At", "4c", 0.2466, 0.827, 0.2501]], "relaxed_in": "r²SCAN+rVV10", "before_relaxation": {"source": "a guess, made by putting other elements into another crystal's structure, with its cell estimated from like compounds, by learned potentials and a fit to DFT's volumes", "space_group": "C2", "cell": {"a": 7.975, "b": 13.631, "c": 7.972, "beta": 109.8}, "sites": [["Na", "2a", 0, 0, 0], ["Na", "2a", 0, 0.3425, 0], ["Na", "2b", 0, 0.8458, 0.5], ["Lu", "2a", 0, 0.674, 0], ["At", "4c", 0.2292, 0.6689, 0.7576], ["At", "4c", 0.2391, 0.5204, 0.2551], ["At", "4c", 0.2484, 0.8262, 0.2501]]}}, "values": {"formation_energy_eV_per_atom": -1.237, "energy_above_hull_meV_per_atom": 16, "band_gap_eV": 3.35, "gap_is_direct": true, "least_direct_gap_eV": 3.35, "density_g_per_cm3": 6.29, "volume_Å3_per_atom": 39.72, "magnetic_order": "none", "formation_energy_with_spin_orbit_eV_per_atom": -1.109, "band_gap_with_spin_orbit_eV": 2.45, "least_direct_gap_with_spin_orbit_eV": 2.45, "dimensions_of_bonding": 3, "is_polar": true, "nearest_neighbours_Å": {"Lu–At": 3.08, "Na–At": 3.21}, "neighbours": {"Na1, Na2 and Na3": "6 At at 3.21 to 3.29 Å [NaAt₆ octahedron, angles 84 to 93°]", "Lu": "6 At (2 at 3.08 and 4 at 3.09 Å) [LuAt₆ octahedron]", "At1, At2 and At3": "1 Lu at 3.08 to 3.09 Å and 3 Na at 3.21 to 3.29 Å"}, "lowest_mixture_of_other_formulas": [{"formula": "NaAt", "space_group": "Fm-3m", "share_of_atoms": 0.6, "formation_energy_eV_per_atom": -1.26, "structure_is_by_analogy": true}, {"formula": "LuAt3", "space_group": "R-3", "share_of_atoms": 0.4, "formation_energy_eV_per_atom": -1.244, "structure_is_by_analogy": true}], "energy_above_that_mixture_meV_per_atom": 16}, "notes_on_the_results": {"notes": ["The formation energy is relative to bcc Na, hcp Lu (ferromagnetic in r²SCAN+rVV10, unlike the real metal; the moments lower that metal by about 25 meV per Lu atom) and solid At₂ (a calculated form, as the solid has never been made).", "The relaxed crystal is itself among the listed phases, one built by analogy with a form of Na₃GdI₆.", "No moments survive from a start with parallel spins.", "The band gap is direct, at Γ."]}, "run_times": {"relaxation_and_ground_state": ["The learned potential PET-MAD, first guess at the structure, which DFT may not use (10 atoms): 18 s on 4 vCPUs (Intel Xeon).", "Our DFT code, r²SCAN+rVV10 single point, 2 runs (10 atoms, 3×3×3 k-mesh): 68 s and 3.6 min (spin-polarised) on 4 vCPUs (Intel Xeon).", "Our DFT code, r²SCAN+rVV10 relaxation, 2 runs (10 atoms): 73 s (96 k-points, 2 steps) and 5.2 min (3×3×3 k-mesh, 22 steps) on 16 vCPUs (Intel Xeon).", "Our DFT code, r²SCAN+rVV10 single point with band energies (10 atoms, 3×3×3 k-mesh, bands at 80 k-points): 24 s on 16 vCPUs (AMD EPYC).", "Our DFT code, r²SCAN+rVV10 single point with band energies (10 atoms, 3×3×3 k-mesh, bands at 5 k-points): 96 s on 4 vCPUs (Intel Xeon).", "Our DFT code, r²SCAN+rVV10+SOC single point with band energies, 2 runs (10 atoms, 3×3×3 k-mesh): 1.8 min (bands at 8 k-points) and 12 min (with a search for the band edges over many further k-points) on 16 vCPUs (Intel Xeon).", "Together these used 5.9 vCPU-hours."]}}